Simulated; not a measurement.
{"material": "I4/mmm HfH₂(101) on R-3m YOF(0001)", "family": "metals on semiconductors and insulators", "design": {"substrate": "YOF", "film": "HfH2", "fit": 1}, "method": "One abrupt interface between two stoichiometric slabs in vacuum, at 0 K, with the film strained to the substrate. Each crystal was relaxed beforehand in r²SCAN+rVV10 in VASP. The learned potential PET-MAD ranked its faces and endings, and with D3 chose the arrangement, and but for a ferromagnet set the film's thinning and inner displacements and each slab's far face, which DFT holds as they are. r²SCAN+rVV10 in our DFT code (PAW, 480 eV, dipole correction) relaxed up to 6 Å on each side of the interface, and the same atoms of each slab alone, for up to three pairs of endings. The values are those of the pair with the highest work of separation less what its two cuts cost in the potential. Band edges are those of the unstrained bulk crystals in HSE06, plus any spin–orbit shift from r²SCAN in VASP, lined up by the atoms' potentials in each slab's middle, and followed to the interface along any field there.", "check_against_measurements": {"summary": "The barriers were compared with published measurements on 249 pairs, whatever face was measured and with a pair's two barriers related by its measured gap, and were 0.45 eV off for electrons and 0.53 for holes (root mean square), with the largest misses on wide gaps. Their differences between two substrates under one metal beat predicting none, though for electrons only narrowly without the gaps of over 5 eV, but those between two metals on one substrate didn't: they were 0.44 eV off against 0.38, though 70% of those measured at 0.2 eV or more had the right sign. The works were compared with those of 62 pairs, mostly from liquid drops on ceramics or glass and then raised by 28% (the median by which the solid metals' calculated surface energies exceed their liquids' measured surface tensions), and were 0.76 J/m² too high on average, most of all on nitrides, SiC and diamond, and their differences were worse than predicting none (1.04 against 0.54 J/m²). The dipole is unchecked. Where two metals' barriers were calculated to differ by 0.65 eV or more, the measured difference was typically a third of that, so a ranking of metals is the calculation's, and may not hold in real contacts. The 25 electron barriers that were calculated at 0.6 eV or less, with 1.5 eV or more for holes, were 0.5 eV too low on average. About a fifth of the library was added after this comparison: most of its magnets, ordered alloys and semimetals, every crystal of over 24 atoms, and those with Pr, Nd or a noble gas. Eleven electron barriers with those metals, seven of them Cr's, were then 0.77 eV off, or 0.43 without Cr on BN, which was 2.2 eV too low. Three more were stopped unfinished.", "properties": {"electron barrier": {"bar": "missed, with an error in a change of substrate of 0.63 eV, against a bar of 0.40 and 1.31 for predicting no change", "least_change_taken_as_resolved": "0.65 eV"}, "hole barrier": {"bar": "missed, with an error in a change of substrate of 0.80 eV, against a bar of 0.40 and 1.71 for predicting no change", "least_change_taken_as_resolved": "0.8 eV"}}, "failed": {"a barrier's change between two metals on one substrate": "an error of 0.44 eV, against a bar of 0.40 and 0.38 for predicting no change", "work of separation": "an error in a change of 1.04 J/m², against a bar of 0.45 and 0.54 for predicting no change"}}, "known_limit": "Against measurements of liquid metals on crystals with a gap, this method's works of separation did worse than predicting no change. They are those of ideal, clean faces, and can be many times the measured ones, above all on diamond, SiC and nitrides. Our DFT code often warns that a k-mesh, which is shifted off Γ, lacks the crystal's symmetry. For 107 bulk crystals with that warning, the HSE06 gaps were within 0.1 eV of VASP's. Its effect on the slabs is untested.", "warnings": ["Nothing tests whether the two crystals would react, or whether this interface could be grown. Other faces, endings or oxygen contents can give very different values."], "substrate": {"formula": "YOF", "space_group": "R-3m", "lattice_lengths_A": [3.786, 3.786, 18.832], "face": "(0001)", "cells_in_the_ending": 1, "outer_planes_before_relaxing": "F, Y at 1.0 Å, O at 1.6 Å", "hse06_gap_eV": 6.66, "spin_orbit_coupling_included": true, "bare_ionisation_energy_eV": 7.53, "bare_electron_affinity_eV": 0.87}, "film": {"formula": "HfH2", "space_group": "I4/mmm", "lattice_lengths_A": [3.45, 3.45, 4.309], "face": "(101)", "cells_in_the_ending": 1, "outer_planes_before_relaxing": "H, Hf at 0.7 Å, H at 1.3 Å, H at 2.7 Å", "bare_work_function_eV": 3.86}, "fit": "4 cells of HfH₂(101) on 3 of YOF(0001), with [1-1-1] along [10-10], in 37.2 Å² and 102 atoms; the film is strained by +2.9% and −5.0% in the plane and +1.2% along its normal", "values": {"electron_barrier_eV": 1.9, "hole_barrier_eV": 4.76, "work_of_separation_J_per_m2": 0.48, "shortest_distance_across_A": 2.29, "interface_dipole_eV": 1.1}, "standard_errors": {}, "definitions": {"electron_barrier_eV": "The substrate's conduction edge less the Fermi level.", "hole_barrier_eV": "The Fermi level less the substrate's valence edge.", "work_of_separation_J_per_m2": "The energy to part the interface into two relaxed slabs, with the film still strained.", "shortest_distance_across_A": "The shortest distance between an atom of the substrate and one of the film.", "interface_dipole_eV": "How far joining raises the film's levels against the substrate's, from where a common vacuum level puts them."}, "search": ["the learned potential PET-MAD, with D3's dispersion, relaxed 32 placings, and has a work of separation of 0.75 J/m² for this one", "YOF ends, before relaxing and in one cell of its face, in F, Y at 1.0 Å, O at 1.6 Å", "HfH₂ ends, before relaxing and in one cell of its face, in H, Hf at 0.7 Å, H at 1.3 Å, H at 2.7 Å"], "other_endings": [], "bonding": "shortest distance across 2.29 Å (Hf–F, the film's atom first); contacts within 1.17 times their covalent radii and 0.7 Å of both atoms' shortest: Hf–F 5.4 per nm² at 2.29–2.51 Å, Hf–Y 2.7 per nm² at 3.83 Å", "structure": {"cell_A": [[0.0, 6.558, 0.0], [-5.679, -3.279, 0.0], [0.0, 0.0, 43.2]], "symbols": "F Y O O Y F F Y O O Y F F Y O O Y F F Y O O Y F F Y O O Y F F Y O O Y F F Y O O Y F F Y O O Y F F Y O O Y F H Hf H H Hf H H Hf H H Hf H H Hf H H Hf H H Hf H H Hf H H Hf H H Hf H H Hf H H Hf H H Hf H H Hf H H Hf H H Hf H", "substrate_atoms": 54, "positions_from_the_learned_potential_A": [[-1.89, 1.1, 7.04], [-3.79, 2.19, 8.1], [-3.78, 0.0, 8.67], [-3.79, 2.19, 10.36], [-0.0, 0.0, 10.92], [-1.89, 1.09, 11.98], [-1.89, 3.28, 13.34], [-1.89, 1.09, 14.38], [-3.79, 2.19, 14.94], [-1.89, 1.09, 16.66], [-3.79, 2.19, 17.21], [-3.79, 0.0, 18.26], [-3.78, 2.2, 19.68], [-0.0, 6.55, 20.63], [-1.9, 1.09, 21.27], [-1.83, 3.3, 22.95], [-1.89, 1.09, 23.47], [-3.33, 2.48, 24.79], [-3.78, -2.18, 7.04], [-5.68, -1.09, 8.1], [-5.68, 3.28, 8.67], [-5.68, -1.09, 10.36], [-1.89, 3.28, 10.92], [-3.79, 4.37, 11.98], [-3.79, -0.0, 13.34], [-3.79, 4.37, 14.38], [-5.68, -1.09, 14.94], [-3.79, 4.37, 16.66], [-5.68, -1.09, 17.21], [-5.68, 3.28, 18.26], [-0.0, 2.17, 19.68], [-1.89, 3.28, 20.63], [-3.78, -2.18, 21.27], [-3.85, 0.05, 22.99], [-3.78, -2.18, 23.46], [-5.65, -1.61, 24.77], [-5.68, 1.1, 7.04], [-1.89, 5.46, 8.1], [-1.89, 3.28, 8.67], [-1.89, -1.09, 10.36], [-3.79, 0.0, 10.92], [-5.68, 1.09, 11.98], [-0.0, 6.56, 13.34], [-5.68, 1.09, 14.38], [-1.89, 5.46, 14.94], [-0.0, 4.37, 16.66], [-1.89, 5.46, 17.21], [-1.89, 3.28, 18.26], [-1.9, -1.08, 19.67], [-3.8, 0.01, 20.63], [-5.68, 1.09, 21.21], [-5.68, 3.21, 22.96], [-0.02, 4.38, 23.45], [-2.25, -0.91, 24.72], [-1.67, 0.81, 36.16], [-2.62, 2.45, 35.35], [-0.74, 5.74, 34.63], [-2.7, 2.59, 33.31], [-0.82, 5.89, 32.55], [-1.78, 0.98, 31.86], [-0.87, 5.96, 30.52], [-1.83, 1.05, 29.8], [-2.78, 2.7, 29.07], [-1.85, 1.09, 27.73], [-2.74, -0.56, 26.99], [-0.77, 5.97, 26.34], [-1.67, 4.08, 36.16], [-2.62, -0.83, 35.35], [-0.74, 2.46, 34.63], [-2.7, -0.69, 33.31], [-0.82, 2.61, 32.55], [-1.78, 4.26, 31.86], [-0.87, 2.68, 30.52], [-1.84, 4.33, 29.83], [-2.78, -0.59, 29.06], [-1.9, 4.34, 27.76], [-2.85, 2.69, 26.99], [-0.94, 2.89, 26.34], [-4.51, -0.83, 36.16], [-5.46, 0.81, 35.35], [-3.58, 4.1, 34.63], [-5.54, 0.95, 33.31], [-3.66, 4.25, 32.55], [-4.62, -0.66, 31.86], [-3.71, 4.32, 30.53], [-4.66, -0.61, 29.82], [-5.61, 1.05, 29.17], [-4.65, -0.57, 27.76], [-5.67, -2.12, 26.99], [-3.75, 4.39, 26.32], [-4.51, 2.45, 36.16], [-5.46, -2.47, 35.35], [-3.58, 0.82, 34.63], [-5.54, -2.33, 33.31], [-3.66, 0.97, 32.55], [-4.62, 2.62, 31.86], [-3.71, 1.04, 30.52], [-4.66, 2.7, 29.82], [-5.61, -2.22, 29.07], [-4.7, 2.78, 27.76], [-5.65, 1.1, 27.22], [-3.86, 0.99, 26.34]], "relaxed_positions_A": [[-1.89, 1.1, 7.04], [-3.79, 2.19, 8.1], [-3.78, 0.0, 8.67], [-3.79, 2.19, 10.36], [-0.0, 0.0, 10.92], [-1.89, 1.09, 11.98], [-1.89, 3.28, 13.34], [-1.89, 1.09, 14.38], [-3.79, 2.19, 14.94], [-1.89, 1.09, 16.66], [-3.79, 2.19, 17.21], [-3.79, 0.0, 18.26], [-3.77, 2.19, 19.63], [0.01, 6.55, 20.66], [-1.89, 1.06, 21.24], [-1.85, 3.25, 22.87], [-1.88, 1.08, 23.51], [-3.43, 2.48, 24.72], [-3.78, -2.18, 7.04], [-5.68, -1.09, 8.1], [-5.68, 3.28, 8.67], [-5.68, -1.09, 10.36], [-1.89, 3.28, 10.92], [-3.79, 4.37, 11.98], [-3.79, 0.0, 13.34], [-3.79, 4.37, 14.38], [-5.68, -1.09, 14.94], [-3.79, 4.37, 16.66], [-5.68, -1.09, 17.21], [-5.68, 3.28, 18.26], [-0.0, 2.18, 19.62], [-1.88, 3.27, 20.65], [-3.78, -2.16, 21.24], [-3.85, 0.07, 22.98], [-3.78, -2.16, 23.48], [-5.71, -1.33, 24.62], [-5.68, 1.1, 7.04], [-1.89, 5.46, 8.1], [-1.89, 3.28, 8.67], [-1.89, -1.09, 10.36], [-3.79, 0.0, 10.92], [-5.68, 1.09, 11.98], [0.0, 6.56, 13.34], [-5.68, 1.09, 14.38], [-1.89, 5.46, 14.94], [0.0, 4.37, 16.66], [-1.89, 5.46, 17.21], [-1.89, 3.28, 18.26], [-1.9, -1.09, 19.61], [-3.79, 0.01, 20.68], [-5.69, 1.1, 21.2], [-5.63, 3.23, 22.92], [-0.06, 4.37, 23.47], [-1.95, -1.1, 24.34], [-1.72, 0.7, 36.27], [-2.68, 2.34, 35.46], [-0.79, 5.63, 34.73], [-2.76, 2.48, 33.42], [-0.88, 5.78, 32.66], [-1.83, 0.87, 31.96], [-1.03, 5.95, 30.61], [-1.99, 1.06, 29.88], [-2.98, 2.73, 29.1], [-2.1, 1.21, 27.83], [-3.05, -0.42, 27.19], [-1.18, 6.11, 26.41], [-1.72, 3.97, 36.27], [-2.68, -0.94, 35.46], [-0.79, 2.35, 34.73], [-2.76, -0.8, 33.42], [-0.88, 2.5, 32.66], [-1.83, 4.15, 31.96], [-1.04, 2.66, 30.61], [-2.02, 4.33, 29.91], [-2.98, -0.56, 29.17], [-2.19, 4.42, 27.83], [-3.13, 2.78, 26.97], [-1.19, 2.99, 26.35], [-4.56, -0.94, 36.27], [-5.52, 0.7, 35.46], [-3.63, 3.99, 34.73], [-5.6, 0.84, 33.42], [-3.72, 4.14, 32.66], [-4.67, -0.77, 31.96], [-3.88, 4.31, 30.6], [-4.85, -0.6, 29.9], [-5.8, 1.07, 29.24], [-4.97, -0.46, 27.82], [-5.93, -2.04, 27.02], [-3.97, 4.54, 26.27], [-4.56, 2.34, 36.27], [-5.52, -2.58, 35.46], [-3.63, 0.71, 34.73], [-5.6, -2.44, 33.42], [-3.72, 0.86, 32.66], [-4.67, 2.51, 31.96], [-3.86, 1.02, 30.6], [-4.83, 2.71, 29.9], [-5.8, -2.18, 29.1], [-4.94, 2.88, 27.81], [-5.97, 1.26, 27.3], [-4.17, 1.07, 26.38]], "largest_force_eV_per_A": 0.065}, "run_times": ["structure search with the learned potential PET-MAD and D3 (102 atoms): 175 s on 16 vCPUs (AMD EPYC).", "r²SCAN+rVV10 potentials and edges of a bulk crystal in our DFT code (6 atoms): 11 s on 16 vCPUs (AMD EPYC).", "HSE06 band edges of a bulk crystal in our DFT code (6 atoms): 9 s on 16 vCPUs (AMD EPYC).", "r²SCAN+rVV10 relaxation of a slab in our DFT code, 3 runs (48 to 102 atoms): 68 to 638 s each on 16 vCPUs (AMD EPYC, Intel Xeon).", "r²SCAN+rVV10 single point of a slab in our DFT code, 3 runs (48 to 102 atoms): 32 to 207 s each on 16 vCPUs (AMD EPYC, Intel Xeon)."]}